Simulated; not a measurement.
{"title": "Ordered monolayers of R–PO(OH)₂ (R = benzyl) on bare Ir(111)", "method": "Plane-wave PAW DFT in VASP 6.6.1, at 0 K with no vibrations. rev-vdW-DF2 relaxed the structures, and r²SCAN+rVV10, optB88-vdW and BEEF-vdW are single points on those. The three vdW-DFs use VASP's recommended PAW datasets at 500 eV, and r²SCAN+rVV10 harder ones at 600 eV. The single points have real-space projectors, a dipole correction and on a metal a finer mesh of k-points than the relaxations. Smearing is Gaussian, of 0.15 eV on a metal and otherwise 0.03, and energies are extrapolated to none. At each density, rigid molecules with extended chains were packed from random starts, the learned potential PET-MAD-S with D3 relaxed and varied the best of those, and DFT relaxed the lowest few. The free molecule is the lowest of up to four conformers, with its chain extended. A second search on the potential began from the lowest arrangements of the heads and their protons that it had found with ethyl tails. A further search started with a ring lying flat on the face, and kept only layers whose every molecule is bound to it.", "known_errors": "This kind of calculation missed our marks against measured monolayers, each of which was compared at its measured density, or else at the one with the lowest energy per molecule. For 33 layers the change of work function was off by 0.5 to 0.6 eV (69 to 87%, by the functional), mostly too negative, which is about as poor as guessing one value. Only 8 of those were measured from a clean face, and there rev-vdW-DF2 was off by 0.4 eV (56%). The tilts of 22 were off by 23° (109%), mostly too large. The thicknesses of 13 were off by 18%, and the densities of 18 by 19%, both mostly too small. The energies are unchecked. A second, harder search of 55 random layers found a packing over 0.1 eV lower for 3 of them, by up to 0.3 eV (16%). It moved their changes of work function, which depend strongly on the packing, by about 0.14 eV (12%) on average, and by up to 1.6 eV. Finer k-points moved 16 layers' energies by at most 0.02 eV (0.3% on average). The layer is a perfect crystal with at most three molecules in its cell, on a flat face. So small a cell can space the heads unevenly, which overstates a layer's crowding. A real layer has disordered chains, domains and pinholes, and may rebuild the face, as thiolates do on Cu, Ag and Au by binding adatoms. The search started from the stated form of the head, with acidic protons free to move, so another form may be lower. No barrier to forming the layer, or to its falling apart, was calculated. The energies leave out the entropy that a gas loses on binding, and any solvent, so they don't by themselves say which density forms. ", "face": {"name": "bare Ir(111)", "made": "The slab was cut from the bulk crystal, with 4 atomic layers. The lowest 2 are held at the bulk's places. It keeps the lattice constants of r²SCAN+rVV10, and was relaxed again in each layer's own cell."}, "molecule": {"formula": "C₇H₉O₃P", "smiles": "OP(=O)(O)Cc1ccccc1", "R": "benzyl"}, "equation": "R–PO(OH)₂ → RPO₃H* + ½ H₂", "notation": "* marks what is on the face, and a negative energy is downhill from the clean face and the gas. A tilt is from the face's normal, and the thickness runs from the clean face's highest atom to each molecule's highest, both other than H, and is averaged over the cell's molecules. The change of work function is that of the vacuum level over the face, against that under the slab.", "layers": [{"molecules_per_nm²": 5.24, "area_per_molecule_Å²": 19.1, "molecules_in_the_cell": 2, "k_points": "5×9", "energy_of_the_equation_per_molecule_eV": {"rev-vdW-DF2": -1.32, "r²SCAN+rVV10": -1.62, "optB88-vdW": -1.57}, "energy_per_area_in_rev-vdW-DF2_eV_per_nm²": -6.9, "change_of_work_function_eV": {"rev-vdW-DF2": -2.31, "r²SCAN+rVV10": -2.26, "optB88-vdW": -2.26, "BEEF-vdW": -2.14}, "work_function_of_the_clean_slab_eV": {"rev-vdW-DF2": 5.78, "r²SCAN+rVV10": 5.63, "optB88-vdW": 5.77, "BEEF-vdW": 5.71}, "tilt_of_each_tail_degrees": [27, 21], "thickness_Å": 8.4, "each_molecule's_bonds_to_the_face_Å": ["O–Ir 2.10, O–Ir 2.16", "O–Ir 2.14, O–Ir 2.19"], "packings_relaxed_with_the_potential": 240, "DFT's_other_packings_above_it_eV_per_molecule": [0.06, 0.06, 0.12]}, {"molecules_per_nm²": 4.49, "area_per_molecule_Å²": 22.3, "molecules_in_the_cell": 2, "k_points": "5×9", "energy_of_the_equation_per_molecule_eV": {"rev-vdW-DF2": -1.5, "r²SCAN+rVV10": -1.79, "optB88-vdW": -1.74}, "energy_per_area_in_rev-vdW-DF2_eV_per_nm²": -6.7, "change_of_work_function_eV": {"rev-vdW-DF2": -2.19, "r²SCAN+rVV10": -2.16, "optB88-vdW": -2.14, "BEEF-vdW": -2.02}, "work_function_of_the_clean_slab_eV": {"rev-vdW-DF2": 5.79, "r²SCAN+rVV10": 5.64, "optB88-vdW": 5.77, "BEEF-vdW": 5.72}, "tilt_of_each_tail_degrees": [57, 40], "thickness_Å": 7.7, "each_molecule's_bonds_to_the_face_Å": ["O–Ir 2.10, O–Ir 2.17", "O–Ir 2.18, O–Ir 2.20"], "packings_relaxed_with_the_potential": 236, "DFT's_other_packings_above_it_eV_per_molecule": [0.05, 0.07]}, {"molecules_per_nm²": 3.93, "area_per_molecule_Å²": 25.5, "molecules_in_the_cell": 2, "k_points": "4×9", "energy_of_the_equation_per_molecule_eV": {"rev-vdW-DF2": -1.66, "r²SCAN+rVV10": -1.96, "optB88-vdW": -1.89}, "energy_per_area_in_rev-vdW-DF2_eV_per_nm²": -6.5, "change_of_work_function_eV": {"rev-vdW-DF2": -2.27, "r²SCAN+rVV10": -2.24, "optB88-vdW": -2.22, "BEEF-vdW": -2.1}, "work_function_of_the_clean_slab_eV": {"rev-vdW-DF2": 5.79, "r²SCAN+rVV10": 5.64, "optB88-vdW": 5.77, "BEEF-vdW": 5.71}, "tilt_of_each_tail_degrees": [67, 45], "thickness_Å": 7.3, "each_molecule's_bonds_to_the_face_Å": ["O–Ir 2.14, O–Ir 2.21", "O–Ir 2.16, O–Ir 2.19"], "packings_relaxed_with_the_potential": 236, "DFT's_other_packings_above_it_eV_per_molecule": [0.05, 0.15]}], "between_the_densities": {"molecules_per_nm²_with_the_lowest_energy_per_molecule": {"rev-vdW-DF2": 3.93, "r²SCAN+rVV10": 3.93, "optB88-vdW": 3.93, "BEEF-vdW": 3.93}, "one_density_is_within_0.05_eV_of_the_lowest_in_every_method": true, "energy_of_each_added_molecule_eV": {"from 3.93 to 4.49 per nm²": {"rev-vdW-DF2": -0.3, "r²SCAN+rVV10": -0.6, "optB88-vdW": -0.7, "BEEF-vdW": 1.1}, "from 4.49 to 5.24 per nm²": {"rev-vdW-DF2": -0.2, "r²SCAN+rVV10": -0.5, "optB88-vdW": -0.5, "BEEF-vdW": 1.0}}, "note": "An added molecule's energy is a small difference between two layers, which magnifies their errors several times."}, "structure_of_one_layer": {"molecules_per_nm²": 4.49, "cell_Å": [[-9.488, -2.348, 0.0], [0.0, -4.695, 0.0], [0.0, 0.0, 36.0]], "atoms_Å": ["Ir -2.71 -3.13 1.00 held", "Ir -1.36 -3.91 3.21 held", "Ir 0.01 -4.69 5.45", "Ir -8.12 -3.13 7.66", "Ir 0.00 -3.13 1.00 held", "Ir -8.13 -6.26 3.21 held", "Ir -6.79 -2.34 5.45", "Ir -5.40 -3.13 7.58", "Ir -1.36 -0.78 1.00 held", "Ir 0.00 -1.57 3.21 held", "Ir -8.14 -4.70 5.48", "Ir -6.74 -5.47 7.67", "Ir -6.78 -5.48 1.00 held", "Ir -5.42 -1.57 3.21 held", "Ir -4.06 -2.35 5.41", "Ir -2.75 -3.14 7.64", "Ir -8.13 -3.13 1.00 held", "Ir -6.78 -3.91 3.21 held", "Ir -5.44 -4.70 5.41", "Ir -4.07 -5.48 7.58", "Ir -5.42 -3.13 1.00 held", "Ir -4.07 -3.91 3.21 held", "Ir -2.70 -4.68 5.42", "Ir -1.38 -0.78 7.59", "Ir -4.07 -5.48 1.00 held", "Ir -2.71 -1.57 3.21 held", "Ir -1.35 -2.35 5.43", "Ir -0.01 -3.15 7.67", "O -12.26 -5.41 9.74", "P -10.93 -5.05 10.41", "O -10.72 -3.46 10.37", "O -9.66 -5.68 9.82", "C -11.18 -5.55 12.13", "C -12.06 -4.61 12.93", "C -12.98 -3.75 12.33", "C -13.66 -2.80 13.10", "C -13.48 -2.73 14.48", "C -12.62 -3.64 15.10", "C -11.91 -4.56 14.32", "H -9.74 -7.93 10.23", "H -10.21 -5.69 12.63", "H -11.62 -6.55 12.05", "H -13.14 -3.77 11.25", "H -14.27 -2.07 12.58", "H -14.00 -1.97 15.06", "H -12.47 -3.62 16.18", "H -11.19 -5.22 14.81", "O -6.58 -5.31 9.86", "P -7.02 -4.00 10.54", "O -8.16 -3.25 9.84", "O -5.78 -3.00 10.66", "C -7.49 -4.48 12.21", "C -7.70 -3.44 13.28", "C -8.99 -3.19 13.76", "C -9.22 -2.39 14.87", "C -8.15 -1.77 15.52", "C -6.86 -1.97 15.03", "C -6.63 -2.78 13.92", "H -6.03 -2.05 10.41", "H -6.71 -5.20 12.53", "H -8.40 -5.09 12.07", "H -9.84 -3.66 13.27", "H -10.24 -2.27 15.24", "H -8.32 -1.14 16.40", "H -6.01 -1.48 15.51", "H -5.61 -2.90 13.56"]}, "run_times": ["rev-vdW-DF2 relaxation of a molecule in VASP, with the learned potential PET-MAD-S choosing the steps, 4 runs (20 atoms): 367 to 584 s each on 32 vCPUs (AMD EPYC).", "single points of a molecule in VASP, in rev-vdW-DF2, optB88-vdW, BEEF-vdW (20 atoms): 721 s on 32 vCPUs (AMD EPYC).", "single points of a molecule in VASP, in r²SCAN+rVV10 (20 atoms): 303 s on 32 vCPUs (AMD EPYC).", "rev-vdW-DF2 relaxation of a molecule in VASP, with the learned potential PET-MAD-S choosing the steps (2 atoms): 160 s on 8 vCPUs (AMD EPYC).", "single points of a molecule in VASP, in rev-vdW-DF2, optB88-vdW, BEEF-vdW (2 atoms): 206 s on 8 vCPUs (AMD EPYC).", "single points of a molecule in VASP, in r²SCAN+rVV10 (2 atoms): 183 s on 8 vCPUs (AMD EPYC).", "search over packings with the learned potential PET-MAD-S and D3, 21 runs (48 to 70 atoms): 303 to 1,335 s each on 32 vCPUs (AMD EPYC, Intel Xeon).", "rev-vdW-DF2 relaxation in VASP, with the learned potential PET-MAD-S choosing the steps, 10 runs (62 to 70 atoms): 698 to 2,586 s each on 32 vCPUs (AMD EPYC, Intel Xeon).", "rev-vdW-DF2 relaxation in VASP, with the learned potential PET-MAD-S choosing the steps, 10 runs (24 to 32 atoms): 729 to 1,856 s each on 16 vCPUs (AMD EPYC).", "single points in VASP, in rev-vdW-DF2, optB88-vdW, BEEF-vdW, 7 runs (62 to 70 atoms): 2,052 to 5,263 s each on 32 vCPUs (AMD EPYC, Intel Xeon).", "single points in VASP, in rev-vdW-DF2, optB88-vdW, BEEF-vdW, 7 runs (24 to 32 atoms): 1,682 to 2,884 s each on 16 vCPUs (AMD EPYC).", "single points in VASP, in r²SCAN+rVV10, 6 runs (24 to 70 atoms): 2,886 to 6,198 s each on 32 vCPUs (AMD EPYC).", "single points in VASP, in rev-vdW-DF2, with spin, 3 runs (62 to 70 atoms): 935 to 1,148 s each on 32 vCPUs (AMD EPYC)."]}